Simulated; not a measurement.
{"formula": "PtS2Cl2", "space_group": "C2/m", "property": "effective masses", "method": {"name": "r²SCAN+rVV10 without spin–orbit coupling or phonons, as the bare bands' conductivity masses, averaged over each edge's carriers at 300 K", "program": "The DFT code and BoltzTraP2 26.3.1", "known_error": "In our tests against HSE06 with spin–orbit coupling, r²SCAN's mean masses were 8% off for the electrons of 12 semiconductors and 13% off for the holes of nine, which were mostly too light."}, "notes": ["The layers lie in the bc plane.", "A carrier's mass is the harmonic mean over directions.", "The distance to the next band is the least at one k-point, among the states within 0.1 eV of the edge.", "Spin–orbit coupling on its heavy atoms can change the masses markedly.", "Values are capped at 50 mₑ. A heavier mass is only rough, and the interpolation's noise can make it far too light.", "Coordinates of k are in the reciprocal axes of the conventional cell."], "caution": "Some of these results are doubtful; see the notes after them.", "values": {"electron_mass_mₑ": 0.99, "electron_masses_by_direction_mₑ": {"along c": 0.44, "along b": 1.4, "normal to the bc plane": "over 50"}, "electron_mass_within_layers_mₑ": 0.66, "electron_density_of_states_mass_mₑ": 3.5, "effective_density_of_conduction_states_at_300_K_per_cm3": 1.7e+20, "conduction_bottom_at": "near k = (0, 0.47, 0)", "distance_to_the_next_conduction_band_eV": 0.45, "hole_mass_mₑ": 0.63, "hole_masses_by_direction_mₑ": {"along b": 0.34, "along c": 0.55, "normal to the bc plane": 24}, "hole_mass_within_layers_mₑ": 0.42, "hole_density_of_states_mass_mₑ": 1.6, "effective_density_of_valence_states_at_300_K_per_cm3": 5.3e+19, "valence_top_at": "zone-boundary point k = (1, 0, −0.5)", "distance_to_the_next_valence_band_eV": 0.19}, "structure": {"cell": {"a": 13.406, "b": 3.593, "c": 4.347, "beta": 98.49}, "sites": [["Pt", "2a", 0, 0, 0], ["S", "4i", 0.4458, 0, 0.3007], ["Cl", "4i", 0.166, 0, 0.2509]], "relaxed_in": "r²SCAN+rVV10", "starting_structure": "a guess, made by putting other elements into another crystal's structure, and relaxing or resizing it with learned potentials"}, "ground_state": {"method": "r²SCAN+rVV10", "program": "dft", "energy_above_hull_meV_per_atom": 0, "magnetic_order": "none"}, "notes_on_the_results": {"notes": ["Electrons, whose edge lies at a point near k = (0, 0.47, 0): 0.44 mₑ along c, 1.35 along b and 96 normal to the bc plane, with a harmonic mean of 0.99. Within the layers the mass runs from 0.44 mₑ along c to 1.35 along b, with a harmonic mean of 0.66. Their density-of-states mass, with all bands and valleys, is 3.52 mₑ. At the edge's own wavevector, the next band lies 0.78 eV higher. Among the states within 0.1 eV of the edge, that vertical distance falls to about 0.45 eV.", "HSE06 puts the conduction bottom at zone-boundary point k = (0, 0, 0.5), so the electrons' masses may differ from these.", "HSE06 puts the valence top at zone-boundary point k = (0, 0, 0.5), so the holes' masses may differ from these.", "The remaining notes are on the crystal's structure and ground state.", "In our tests on compounds of Rh, Ir, Pd, Pt or Au with oxygen or a halogen, so narrow a gap in r²SCAN+rVV10 was typically 45 to 65% narrower than HSE06's, which may itself be too wide."]}, "run_times": {"this_property": ["r²SCAN+rVV10 single point with band energies (5 atoms, 240 k-points, bands at 152 k-points): 10 s on 4 vCPUs (AMD EPYC).", "r²SCAN+rVV10 single point with band energies, 4 runs (5 atoms, 240 k-points): from 5 s (bands at 269 k-points) to 8 s (bands at 320 k-points) on 16 vCPUs, summing to 26 s.", "BoltzTraP2, band interpolation and Boltzmann transport (5 atoms, 3 bands, 692 irreducible k-points): 11 s on 4 vCPUs (Intel Xeon).", "Together these used 8.3 vCPU-minutes."]}}